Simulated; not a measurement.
{"material": "Fm-3m NaF(100) on F-43m ScAuSn(100)", "family": "junctions of semiconductors and insulators", "design": {"substrate": "ScAuSn", "film": "NaF", "fit": 1}, "method": "One abrupt interface between two stoichiometric slabs in vacuum, at 0 K, with the film strained to the substrate. Each crystal was relaxed beforehand in r²SCAN+rVV10 in VASP. The learned potential PET-MAD ranked its faces and endings, and with D3 chose the arrangement, and but for a ferromagnet set the film's thinning and inner displacements and each slab's far face, which DFT holds as they are. r²SCAN+rVV10 in our DFT code (PAW, 480 eV, dipole correction) relaxed up to 6 Å on each side of the interface, and the same atoms of each slab alone, for up to three pairs of endings. The values are those of the pair with the highest work of separation less what its two cuts cost in the potential. Band edges are those of the unstrained bulk crystals in HSE06, plus any spin–orbit shift from r²SCAN in VASP, lined up by the atoms' potentials in each slab's middle, and followed to the interface along any field there.", "check_against_measurements": {"summary": "The valence offsets were compared with published measurements on 103 pairs, whatever face was measured, and the conduction offsets on 40, many of them derived from measured gaps. They were 0.91 and 0.93 eV off (root mean square). Half of the valence offsets were within 0.38 eV, but 19 missed by over 1 eV, and the worst by 3.9 eV. Sorted afterwards, those with a face that is said to be made neutral by a partly filled plane, or with a warning of a field, did no better than predicting no change, and those with a gap of over 6 eV were about 1.2 eV off. The work and the dipole are unchecked. About a fifth of the library was added after this comparison: most of its magnets, ordered alloys and semimetals, every crystal of over 24 atoms, and those with Pr, Nd or a noble gas.", "properties": {"valence offset": {"bar": "missed, with a mean error in a change of 0.92 eV, against a bar of 0.35 and 1.76 for predicting no change", "least_change_taken_as_resolved": "0.95 eV"}, "conduction offset": {"bar": "missed, with a mean error in a change of 0.70 eV, against a bar of 0.35 and 1.42 for predicting no change", "least_change_taken_as_resolved": "0.95 eV"}}}, "known_limit": "Our DFT code often warns that a k-mesh, which is shifted off Γ, lacks the crystal's symmetry. For 107 bulk crystals with that warning, the HSE06 gaps were within 0.1 eV of VASP's. Its effect on the slabs is untested.", "warnings": ["Nothing tests whether the two crystals would react, or whether this interface could be grown. Other faces, endings or oxygen contents can give very different values."], "caution": "Some of these results are doubtful; see the notes after them.", "substrate": {"formula": "ScAuSn", "space_group": "F-43m", "lattice_lengths_A": [6.45, 6.45, 6.45], "face": "(100)", "cells_in_the_ending": 2, "outer_planes_before_relaxing": "Au, Sc₂Sn₂ at 1.6 Å", "hse06_gap_eV": 0.16, "spin_orbit_coupling_included": true, "bare_ionisation_energy_eV": 3.95, "bare_electron_affinity_eV": 3.8}, "film": {"formula": "NaF", "space_group": "Fm-3m", "lattice_lengths_A": [4.546, 4.546, 4.546], "face": "(100)", "cells_in_the_ending": 1, "outer_planes_before_relaxing": "NaF, NaF at 2.3 Å", "hse06_gap_eV": 8.84, "spin_orbit_coupling_included": false, "bare_ionisation_energy_eV": 8.34, "bare_electron_affinity_eV": -0.49}, "fit": "4 cells of NaF(100) on 2 of ScAuSn(100), with [01-1] along [001], in 41.6 Å² and 106 atoms; the film is strained by +0.3% and +0.3% in the plane and +0.1% along its normal", "values": {"valence_offset_eV": -7.52, "conduction_offset_eV": 1.16, "work_of_separation_J_per_m2": 0.67, "shortest_distance_across_A": 2.15, "interface_dipole_eV": -3.13, "alignment": "straddling (type I), with the lower conduction edge in ScAuSn and the higher valence edge in ScAuSn"}, "standard_errors": {}, "definitions": {"valence_offset_eV": "The film's valence edge less the substrate's.", "conduction_offset_eV": "The film's conduction edge less the substrate's.", "work_of_separation_J_per_m2": "The energy to part the interface into two relaxed slabs, with the film still strained.", "shortest_distance_across_A": "The shortest distance between an atom of the substrate and one of the film.", "interface_dipole_eV": "How far joining raises the film's levels against the substrate's, from where a common vacuum level puts them."}, "search": ["the learned potential PET-MAD, with D3's dispersion, relaxed 32 placings, and has a work of separation of 0.72 J/m² for this one", "ScAuSn(100) is made neutral by a partly filled outer plane, and ends, before relaxing and in 2 cells of its face, in Au, Sc₂Sn₂ at 1.6 Å", "NaF ends, before relaxing and in one cell of its face, in NaF, NaF at 2.3 Å"], "other_endings": [], "bonding": "shortest distance across 2.15 Å (F–Sc, the film's atom first); contacts within 1.17 times their covalent radii and 0.7 Å of both atoms' shortest: F–Sc 4.8 per nm² at 2.15 Å, Na–Sn 4.8 per nm² at 3.54–3.55 Å", "structure": {"cell_A": [[4.561, 4.561, 0.0], [-4.561, 4.561, 0.0], [0.0, 0.0, 53.76]], "symbols": "Au Sc Sn Sc Sn Au Au Sc Sn Sc Sn Au Au Sc Sn Sc Sn Au Au Sc Sn Sc Sn Au Au Sc Sn Sc Sn Au Au Sc Sn Sc Sn Au Au Sc Sn Sc Sn Au Na F Na F Na F Na F Na F Na F Na F Na F Na F Na F Na F Na F Na F Na F Na F Na F Na F Na F Na F Na F Na F Na F Na F Na F Na F Na F Na F Na F Na F Na F Na F Na F", "substrate_atoms": 42, "positions_from_the_learned_potential_A": [[-0.0, 2.28, 7.04], [0.0, 8.96, 8.29], [2.1, 6.84, 8.07], [0.0, 4.72, 8.3], [-2.1, 6.84, 8.07], [2.28, 4.56, 9.83], [-2.28, 4.56, 9.83], [-2.28, 6.84, 11.41], [0.0, 4.57, 11.44], [2.28, 6.84, 11.41], [0.0, 9.12, 11.44], [0.0, 2.28, 13.03], [0.0, 6.84, 13.03], [0.0, 0.0, 14.64], [-2.28, 2.28, 14.64], [0.0, 4.56, 14.64], [2.28, 2.28, 14.64], [2.28, 4.56, 16.25], [-2.28, 4.56, 16.25], [2.28, 2.28, 17.87], [-0.0, 4.56, 17.87], [2.28, 6.84, 17.87], [4.56, 4.56, 17.87], [0.0, 2.28, 19.48], [0.0, 6.84, 19.48], [0.0, 0.0, 21.09], [-2.28, 2.28, 21.09], [0.0, 4.56, 21.09], [2.28, 2.28, 21.09], [2.28, 4.56, 22.7], [-2.28, 4.56, 22.7], [2.28, 2.29, 24.29], [-0.0, 4.56, 24.31], [2.28, 6.83, 24.29], [-4.56, 4.56, 24.32], [0.0, 2.28, 25.89], [0.0, 6.84, 25.89], [4.24, 4.57, 27.65], [2.28, 6.61, 27.47], [0.32, 4.57, 27.65], [2.28, 2.52, 27.47], [-2.28, 4.56, 27.98], [-2.27, 2.28, 46.68], [0.01, 6.84, 46.72], [0.02, 2.29, 44.41], [-2.26, 2.29, 44.4], [-2.27, 2.28, 42.12], [-2.27, 4.56, 42.12], [0.01, 6.84, 39.84], [-2.27, 2.28, 39.84], [-2.27, 2.28, 37.56], [2.29, 4.56, 37.56], [0.01, 6.84, 35.31], [-2.27, 2.28, 35.24], [-2.28, 2.28, 33.01], [0.0, 6.85, 32.84], [0.0, 6.86, 30.48], [-2.28, 2.31, 30.82], [0.01, 4.56, 46.68], [-2.27, 4.56, 46.72], [2.3, 4.57, 44.41], [0.02, 4.57, 44.4], [0.01, 4.56, 42.12], [0.01, 6.84, 42.12], [-2.27, 4.56, 39.84], [0.01, 4.56, 39.84], [0.01, 4.56, 37.56], [0.01, 2.28, 37.56], [-2.27, 4.56, 35.32], [0.01, 4.56, 35.25], [0.02, 4.57, 33.07], [-2.27, 4.57, 32.94], [-2.27, 4.58, 30.72], [0.16, 4.57, 29.82], [-4.55, 4.56, 46.68], [2.29, 4.56, 46.72], [-2.27, 4.57, 44.41], [-4.54, 4.57, 44.4], [-4.55, 4.56, 42.12], [0.01, 2.28, 42.12], [2.29, 4.56, 39.84], [-4.55, 4.56, 39.84], [-4.55, 4.56, 37.56], [0.01, 6.84, 37.56], [2.29, 4.56, 35.31], [-4.56, 4.56, 35.25], [-0.0, 0.01, 33.07], [2.29, 4.57, 32.89], [2.28, 4.58, 30.58], [4.41, 4.57, 29.82], [-2.27, 6.84, 46.68], [0.01, 2.28, 46.72], [0.02, 6.85, 44.41], [-2.26, 6.85, 44.4], [-2.27, 6.84, 42.12], [2.29, 4.56, 42.12], [0.01, 2.28, 39.84], [-2.27, 6.84, 39.84], [-2.27, 6.84, 37.56], [-2.27, 4.56, 37.56], [0.01, 2.28, 35.31], [-2.27, 6.85, 35.24], [2.28, 2.3, 33.01], [0.0, 2.29, 32.84], [0.0, 2.29, 30.48], [-2.28, 6.84, 30.82]], "relaxed_positions_A": [[-0.0, 2.28, 7.04], [0.0, 8.96, 8.29], [2.1, 6.84, 8.07], [0.0, 4.72, 8.3], [-2.1, 6.84, 8.07], [2.28, 4.56, 9.83], [-2.28, 4.56, 9.83], [-2.28, 6.84, 11.41], [0.0, 4.57, 11.44], [2.28, 6.84, 11.41], [0.0, 9.12, 11.44], [0.0, 2.28, 13.03], [0.0, 6.84, 13.03], [0.0, 0.0, 14.64], [-2.28, 2.28, 14.64], [0.0, 4.56, 14.64], [2.28, 2.28, 14.64], [2.28, 4.56, 16.25], [-2.28, 4.56, 16.25], [2.28, 2.28, 17.87], [0.0, 4.56, 17.87], [2.28, 6.84, 17.87], [4.56, 4.56, 17.87], [0.0, 2.28, 19.48], [0.0, 6.84, 19.48], [0.0, 0.0, 21.09], [-2.28, 2.28, 21.09], [0.0, 4.56, 21.09], [2.28, 2.28, 21.09], [2.28, 4.56, 22.7], [-2.28, 4.56, 22.7], [2.28, 2.29, 24.33], [0.01, 4.56, 24.32], [2.28, 6.83, 24.33], [-4.57, 4.56, 24.32], [0.0, 2.28, 25.93], [0.0, 6.84, 25.93], [4.39, 4.56, 27.75], [2.28, 6.69, 27.66], [0.18, 4.56, 27.75], [2.28, 2.44, 27.67], [-2.28, 4.56, 26.45], [-2.28, 2.29, 46.64], [0.0, 6.85, 46.68], [0.01, 2.29, 44.37], [-2.27, 2.29, 44.37], [-2.28, 2.29, 42.08], [-2.28, 4.57, 42.08], [0.0, 6.85, 39.8], [-2.28, 2.29, 39.8], [-2.28, 2.29, 37.53], [2.28, 4.57, 37.53], [0.0, 6.85, 35.24], [-2.28, 2.28, 35.25], [-2.28, 2.3, 33.0], [0.0, 6.85, 32.91], [0.0, 6.85, 30.46], [-2.28, 2.3, 30.87], [0.0, 4.57, 46.64], [-2.28, 4.57, 46.68], [2.29, 4.57, 44.37], [0.01, 4.57, 44.37], [0.0, 4.57, 42.08], [0.0, 6.85, 42.08], [-2.28, 4.57, 39.8], [0.0, 4.57, 39.8], [0.0, 4.57, 37.53], [0.0, 2.29, 37.53], [-2.28, 4.57, 35.24], [0.01, 4.57, 35.23], [-0.01, 4.57, 32.96], [-2.28, 4.57, 32.94], [-2.28, 4.57, 30.3], [0.03, 4.56, 29.89], [-4.56, 4.57, 46.64], [2.29, 4.57, 46.68], [-2.27, 4.57, 44.37], [-4.55, 4.57, 44.37], [-4.56, 4.57, 42.08], [0.0, 2.29, 42.08], [2.28, 4.57, 39.8], [-4.56, 4.57, 39.8], [-4.56, 4.57, 37.53], [0.0, 6.85, 37.53], [2.28, 4.57, 35.23], [-4.56, 4.57, 35.23], [0.02, 0.01, 32.96], [2.28, 4.57, 32.91], [2.28, 4.57, 30.5], [4.53, 4.56, 29.89], [-2.28, 6.85, 46.64], [0.0, 2.29, 46.68], [0.01, 6.85, 44.37], [-2.27, 6.85, 44.37], [-2.28, 6.85, 42.08], [2.28, 4.57, 42.08], [0.0, 2.29, 39.8], [-2.28, 6.85, 39.8], [-2.28, 6.85, 37.53], [-2.28, 4.57, 37.53], [0.0, 2.29, 35.24], [-2.28, 6.85, 35.25], [2.28, 2.28, 33.0], [0.0, 2.29, 32.91], [0.0, 2.28, 30.46], [-2.28, 6.83, 30.87]], "largest_force_eV_per_A": 0.056}, "notes_on_the_results": {"warnings": ["Alone, the slab of ScAuSn has states deep in its gap, as a face that isn't fully reconstructed does. Its bare levels, the dipole and the work may therefore be far from a real surface's.", "The joined cell has next to no gap in r²SCAN, so the offsets depend on how the states there are filled.", "The interface has rearranged, moving an atom of Au in ScAuSn by 2.7 Å. The work includes that, and another search could end elsewhere."]}, "run_times": ["structure search with the learned potential PET-MAD and D3 (106 atoms): 111 s on 16 vCPUs (AMD EPYC).", "r²SCAN+rVV10 potentials and edges of a bulk crystal in our DFT code, 2 runs (2 to 3 atoms): 4 s each on 16 vCPUs (AMD EPYC).", "HSE06 band edges of a bulk crystal in our DFT code, 2 runs (2 to 3 atoms): 6 to 10 s each on 16 vCPUs (AMD EPYC).", "r²SCAN+rVV10 relaxation of a slab in our DFT code (106 atoms): 1,595 s on 16 vCPUs (AMD EPYC).", "r²SCAN+rVV10 single point of a slab in our DFT code, 3 runs (42 to 106 atoms): 38 to 147 s each on 16 vCPUs (AMD EPYC).", "r²SCAN+rVV10 relaxation of a slab in our DFT code, 2 runs (42 to 64 atoms): 69 to 74 s each on 16 vCPUs (AMD EPYC)."]}